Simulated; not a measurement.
{"series": "The slip by [0 1 0] on (1 0 1) in C54 crystals", "what_changes": "the crystal", "about": "These values are gathered from the members' own records, and the series may have further members that aren't given here. A pair of members is compared in the methods that have both. The methods disagree on it if two put it in opposite orders, each by more than any stated margin, and it's otherwise too close to tell if one is within that margin. Signs are counted likewise. A percentage is null where the mean size is within the margin. Agreement between methods doesn't show that they're right.", "quantities": [{"quantity": "the highest energy on the straight path, in mJ/m²", "methods_and_checks": ["r²SCAN relaxed a member in the DFT code, with plane waves and PAW, and any other functional is a single point on that structure, scaled to its own volume but for HSE06 and TASK. The energy of slip hasn't been checked against measurements."], "members": [{"member": "TiSi2", "r2SCAN": 2646.0, "PBEsol": 2888.0, "RPBE": 2432.0, "LDA": 2992.0}, {"member": "TiGe2", "r2SCAN": 2039.0, "PBEsol": 2282.0, "RPBE": 1787.0, "LDA": 2380.0}], "agreement": {"margin": 5.0, "all methods": {"on_each_member's_sign": {"agree": 2, "disagree": 0}, "on_each_pair's_order": {"agree": 1, "disagree": 0}}, "PBEsol against r2SCAN": {"on_each_member's_sign": {"agree": 2, "disagree": 0}, "on_each_pair's_order": {"agree": 1, "disagree": 0}, "mean_difference": 242.0, "mean_absolute_difference_as_percent_of_the_mean_size": 10.4, "mean_absolute_difference_in_changes_between_members_as_percent_of_their_mean_size": 0.2}, "RPBE against r2SCAN": {"on_each_member's_sign": {"agree": 2, "disagree": 0}, "on_each_pair's_order": {"agree": 1, "disagree": 0}, "mean_difference": -233.0, "mean_absolute_difference_as_percent_of_the_mean_size": 9.9, "mean_absolute_difference_in_changes_between_members_as_percent_of_their_mean_size": 6.3}, "LDA against r2SCAN": {"on_each_member's_sign": {"agree": 2, "disagree": 0}, "on_each_pair's_order": {"agree": 1, "disagree": 0}, "mean_difference": 344.0, "mean_absolute_difference_as_percent_of_the_mean_size": 14.7, "mean_absolute_difference_in_changes_between_members_as_percent_of_their_mean_size": 0.8}}}]}